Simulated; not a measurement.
{"step": "SiFI* → SiF* + I*", "face": "PtSi(011)", "method": "r²SCAN+rVV10 single points in two plane-wave PAW programs, our DFT code and VASP 6.6.1 (at 600 eV, mostly on its GW or hard potentials, with real-space projectors and from a rough start in RPBE), on a saddle and the minima on its two sides, as rev-vdW-DF2 made them from a learned potential's path. They share the slab of 96 atoms, the k-mesh and the smearing. Both values are without spin, so that they can be compared. rev-vdW-DF2 found no moment at the saddle, though r²SCAN may have a lower, magnetic state. The minima needn't be the lowest states of the reactants and products, and a star marks what is adsorbed. This tests the programs, and says nothing of the functional's own error.", "bonded": {"before": "Si to 2 Pt and 1 Si", "top": "Si to 2 Pt and 1 Si; I to 1 Si", "after": "Si to 2 Pt and 1 Si; I to 1 Si"}, "top_above_the_minimum_before_it_eV": {"our DFT code": 0.061, "VASP": 0.07, "difference": "0.009 eV, of values near zero"}, "top_above_the_minimum_after_it_eV": {"our DFT code": 0.657, "VASP": 0.666, "difference": "0.009 eV, 1.4% of their mean size"}, "run_times": ["r²SCAN+rVV10 single point on a slab in our DFT code, with a search for lower electronic states, 3 runs (99 atoms): 180 to 273 s each on 16 vCPUs (AMD EPYC, Intel Xeon)."]}